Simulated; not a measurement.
{"film": "amorphous In–Ga–Zn oxide (In:Ga:Zn = 10:1:1)", "defect": "an added H₂ molecule", "series": "H₂ molecules in amorphous In–Ga–Zn oxide (In:Ga:Zn = 10:1:1), from site to site", "method": "Plane-wave PAW DFT in our DFT code, at the one k-point (¼, ¼, ¼) and at the film's own fixed lattice. r²SCAN found the structures, with the middle of a smooth cutoff at 330 eV in the searches and then at 540 eV. HSE06, DD-PBE0 and HISS are single points at those structures, at 510 eV. DD-PBE0 has 1/ε∞ = 0.25 of exact exchange, by the film's calculated ε∞, and HISS is a double range-separated hybrid. An even number of electrons was relaxed without spin, and then tested for a lower magnetic state in r²SCAN, but in the hybrids only at saddles with a narrow gap. \"HSE06, relaxed\" is no single point, but has each structure converged again in HSE06. At each charge DFT relaxed starting structures about the site, and for a full shell that stayed there a learned potential proposed more. The lowest form at the site was taken, which needn't be the lowest in the cell. Where hops were searched, it then settled, step by step, into any lower minimum that it reaches with its electrons kept, either over less than 0.2 eV or, if that minimum is no hop away, by a way no higher than its lowest hop. Values are for the settled form unless they say otherwise. Only intact H₂ was searched, and a split pair may lie lower. Its turning is treated as a harmonic vibration, which is crude in a wide void. A hop moves an O or H by over 1.5 Å to another site, or changes what an H is bonded to. It keeps any trapped electrons at every minimum and saddle on its way, and in r²SCAN has a barrier back of at least 0.15 eV. Its barrier is r²SCAN's highest saddle over the start, with no zero-point energy or correction for images. Where it has several, those within 0.1 eV of that one were tested too, and some lower ones, as where its prefactor is large. Its rate adds the waiting time over any of them that lengthens the wait by a quarter or more in some method. An untested one may still be the slowest. A rate is along that one way, and counts no time in any minimum but the start. A hop's end may fall further. A single hop may be undone, so these aren't the activation energies of diffusion. Climbing-image nudged elastic bands (NEBs) ran towards the likeliest neighbouring minima. A saddle was sought at each hump, and any that converged was relaxed down both sides, until saddles, or NEBs with no hump, joined the two ends, or a few rounds had run. The lowest hops found are given, with each sort of end in turn. Rates are from harmonic transition-state theory with quantum modes and no thermal expansion, times Skodje and Truhlar's tunnelling factor for a parabolic barrier. A prefactor is one saddle's rate divided by exp(−barrier/kT), so it includes the zero-point energy, which the barrier leaves out. Every method's rate has r²SCAN's prefactor, in which any other mode within 15 cm⁻¹ of zero counts as 15. The modes are the whole cell's, at the lower cutoff. Structures and charges are r²SCAN's. In, Ga and Zn count as bonded to O within 2.65, 2.35 and 2.5 Å, and to H within 2.45, 2.2 and 2.25. A bond to O is broken or made if it passes that by 0.15 Å on both sides. Coordinates are in Å from the O, the vacant site, the H or the middle of two H.", "film's_making": "The film is modelled by 7 cubic, periodic and stoichiometric cells of 177 atoms, with no surface and no hydrogen of their own. A learned potential cooled each from a melt, at 30 K/ps from 1,900 to 700 K, at no pressure. Most compositions were cooled more slowly, but those like this one then tend to crystallise. 1 more of this film's cells was dropped for beginning to crystallise. r²SCAN relaxed the cells to zero pressure, though a cube keeps a shear stress of about 1 GPa, and aged them: it put a vacancy (neutral, and +2) or a proton at each O, or a hydride beside each metal atom, relaxed, undid that and relaxed again, and kept any form that was over 0.04 eV lower with no O–O or metal–metal bond. A wider search can still find lower ones. A sputtered or ALD film isn't made so, and its structure may differ.", "known_errors": "At 34 sites r²SCAN's search was repeated with twice the effort and another seed. Of their 50 lowest barriers, 37 stayed within 0.05 eV. The rest moved by a median of 24%, and three several-fold, mostly as the defect began in another form. At the full cutoff and with opposite finite differences, 12 hops' r²SCAN prefactors moved by 0.08 of a decade (root mean square; 20%), but the harmonic approximation itself wasn't tested. Converged again in cells eight times as large, in r²SCAN at the lower cutoff, 61 barriers moved by 0.10 eV (root mean square; 12% of their mean), and most where the defect rearranges the film widely. Nine more had saddles whose filled level lay over r²SCAN's conduction edge or within 0.3 eV of it, and at least four of those ionised. Even with their electrons kept at the defect, the nine fell by 25% on average (17% in HSE06 at those structures), and two by over 75%. At the same structures, 31 r²SCAN barriers differed in VASP by 0.05 eV (root mean square; 6%). Against the RPA at the same structures, 36 barriers of defects with H were on average 12% lower in r²SCAN, and 7 to 8% in HSE06 and DD-PBE0, while HISS's scattered by 12%. For 24 of bare vacancies, the root mean square difference was 5% in HSE06 and DD-PBE0, 10% in r²SCAN and 14% in HISS.", "lab_check": "We found no measured barrier or rate that is known to be this defect's, so these values are unchecked. Models of films' anneals and transistors' drift that were built on like calculations have missed their tests against measurements.", "cell": {"atoms": "In60 Ga6 Zn6 O105", "side_Å": 13.36, "film's_density_g/cm³": 6.57}, "site": "cell 4, site 165, an O that was chosen beside its cell's widest void", "charges": [{"charge": "0", "start": {"hydrogen_is": "H₂", "hydrogen": [{"nearest_O_Å": 2.396, "other_H_Å": 0.751, "Bader_charge_e": -0.06}, {"nearest_O_Å": 2.311, "other_H_Å": 0.751, "Bader_charge_e": 0.04}]}, "search": "33 relaxations at neighbouring places, 34 NEBs and 42 saddles", "hops": [{"hop": "from H₂ to one H on metal and a hydroxyl", "saddles_on_the_way": 1, "H_moves_Å": [2.05, 2.48], "film's_change": {"furthest_move": "O by 0.56 Å", "move_over_0.5_Å": "1 O", "bonds_broken": "1 In–O"}, "saddle": {"its_unstable_mode_moves_most": "H", "hydrogen": [{"nearest_O_Å": 1.727, "its_metals": "In at 2.37 Å (5 O)", "other_H_Å": 0.776, "Bader_charge_e": 0.18}, {"nearest_O_Å": 2.308, "its_metals": "In at 2.26 Å (5 O), In at 2.35 Å (4 O)", "other_H_Å": 0.776, "Bader_charge_e": -0.19}], "atoms_within_3.5_Å_of_the_moving_H_xyz": "H 0.00 0.00 0.00; H -0.51 0.26 0.52; In 1.63 0.31 1.52; O 2.27 -0.09 -0.42; In 1.17 -1.64 -1.21; O -1.74 1.01 1.47; O -0.08 -2.62 0.06; O -2.38 -0.80 -0.77; O 0.89 2.39 0.97; Ga -2.94 0.70 0.05; O 0.11 -1.40 -2.95; O 0.53 0.17 3.28", "imaginary_wavenumber_cm⁻¹": 252}, "end": {"hydrogen_is": "one H on metal and a hydroxyl", "hydrogen": [{"nearest_O_Å": 0.987, "next_O_Å": 2.54, "between_those_O_Å": 2.78, "nearest_O's_metals": "Ga at 1.92 Å (4 O), In at 2.09 Å (5 O)", "other_H_Å": 1.516, "Bader_charge_e": 0.58}, {"nearest_O_Å": 2.456, "its_metals": "In at 1.86 Å (5 O), In at 2.12 Å (4 O)", "other_H_Å": 1.516, "Bader_charge_e": -0.45}]}, "end_over_the_start_eV": {"r²SCAN": -0.22, "HSE06": -0.33, "DD-PBE0": -0.33, "HISS": -0.32, "HSE06, relaxed": -0.33}, "barrier_eV": {"r²SCAN": 0.34, "HSE06": 0.31, "DD-PBE0": 0.31, "HISS": 0.3, "HSE06, relaxed": 0.32}, "barrier's_range_across_methods": {"eV": 0.03, "percent_of_their_mean": 11}, "zero-point_change_eV": 0.02, "rates": {"100 °C": {"prefactor_THz": 1.1, "log10_of_the_rate_per_second": {"r²SCAN": 7.5, "HSE06": 7.8, "DD-PBE0": 7.8, "HISS": 7.9, "HSE06, relaxed": 7.8}, "range_in_decades": 0.5, "H's_rate_over_D's": 1.4}, "250 °C": {"prefactor_THz": 1.2, "log10_of_the_rate_per_second": {"r²SCAN": 8.8, "HSE06": 9.0, "DD-PBE0": 9.0, "HISS": 9.1, "HSE06, relaxed": 9.0}, "range_in_decades": 0.3, "H's_rate_over_D's": 1.4}, "400 °C": {"prefactor_THz": 1.1, "log10_of_the_rate_per_second": {"r²SCAN": 9.5, "HSE06": 9.7, "DD-PBE0": 9.7, "HISS": 9.8, "HSE06, relaxed": 9.7}, "range_in_decades": 0.3, "H's_rate_over_D's": 1.5}}}, {"hop": "from H₂ to one H on metal and a hydroxyl", "saddles_on_the_way": 1, "H_moves_Å": [2.15, 1.74], "film's_change": {"furthest_move": "O by 0.72 Å", "move_over_0.5_Å": "1 O and 1 In", "bonds_broken": "1 In–O"}, "saddle": {"its_unstable_mode_moves_most": "H", "hydrogen": [{"nearest_O_Å": 2.252, "its_metals": "In at 2.10 Å (4 O)", "other_H_Å": 0.928, "Bader_charge_e": -0.37}, {"nearest_O_Å": 1.333, "next_O_Å": 2.57, "between_those_O_Å": 3.2, "nearest_O's_metals": "In at 2.11 Å (6 O), In at 2.20 Å (5 O), In at 2.42 Å (6 O)", "other_H_Å": 0.928, "Bader_charge_e": 0.36}], "atoms_within_3.5_Å_of_the_moving_H_xyz": "H 0.00 0.00 0.00; H -0.61 -0.57 0.41; O 0.76 0.99 -0.47; O 1.44 -1.20 1.76; In 0.16 -2.49 0.76; O -1.76 2.13 -0.04; In -0.06 2.48 1.25; In -0.43 2.15 -1.78; O -0.83 -2.58 -1.04; In 2.73 1.07 -1.45; O 0.02 1.35 3.03; Ga 3.13 -0.72 1.17", "imaginary_wavenumber_cm⁻¹": 731}, "end": {"hydrogen_is": "one H on metal and a hydroxyl", "hydrogen": [{"nearest_O_Å": 2.503, "its_metals": "In at 1.82 Å (5 O), In at 1.96 Å (4 O)", "other_H_Å": 3.614, "Bader_charge_e": -0.4}, {"nearest_O_Å": 0.976, "next_O_Å": 1.94, "between_those_O_Å": 2.79, "nearest_O's_metals": "In at 2.12 Å (6 O), In at 2.20 Å (5 O)", "other_H_Å": 3.614, "Bader_charge_e": 0.61}]}, "end_over_the_start_eV": {"r²SCAN": -0.84, "HSE06": -0.93, "DD-PBE0": -0.93, "HISS": -0.94, "HSE06, relaxed": -0.97}, "barrier_eV": {"r²SCAN": 0.38, "HSE06": 0.41, "DD-PBE0": 0.42, "HISS": 0.52, "HSE06, relaxed": 0.42}, "barrier's_range_across_methods": {"eV": 0.14, "percent_of_their_mean": 32}, "zero-point_change_eV": -0.05, "rates": {"100 °C": {"prefactor_THz": 19.0, "log10_of_the_rate_per_second": {"r²SCAN": 8.2, "HSE06": 7.7, "DD-PBE0": 7.6, "HISS": 6.3, "HSE06, relaxed": 7.6}, "range_in_decades": 1.9, "H's_rate_over_D's": 2.7}, "250 °C": {"prefactor_THz": 8.9, "log10_of_the_rate_per_second": {"r²SCAN": 9.3, "HSE06": 9.0, "DD-PBE0": 8.9, "HISS": 8.0, "HSE06, relaxed": 8.9}, "range_in_decades": 1.3, "H's_rate_over_D's": 2.3}, "400 °C": {"prefactor_THz": 5.7, "log10_of_the_rate_per_second": {"r²SCAN": 9.9, "HSE06": 9.7, "DD-PBE0": 9.6, "HISS": 8.9, "HSE06, relaxed": 9.6}, "range_in_decades": 1.0, "H's_rate_over_D's": 2.1}}}, {"hop": "H₂ moves to another place", "saddles_on_the_way": 2, "H_moves_Å": [4.66, 4.34], "film's_change": {"furthest_move": "O by 0.22 Å", "bonds_broken": "1 In–O"}, "saddle": {"its_unstable_mode_moves_most": "H", "hydrogen": [{"nearest_O_Å": 1.897, "its_metals": "In at 2.18 Å (4 O), In at 2.33 Å (5 O)", "other_H_Å": 0.759, "Bader_charge_e": -0.02}, {"nearest_O_Å": 2.017, "its_metals": "In at 2.22 Å (4 O)", "other_H_Å": 0.759, "Bader_charge_e": 0.01}], "atoms_within_3.5_Å_of_the_moving_H_xyz": "H 0.00 0.00 0.00; H 0.66 -0.25 -0.27; O -1.40 0.47 1.19; In -0.02 1.13 -1.87; In -0.60 -1.25 1.88; O 1.43 -1.33 1.56; O 1.79 0.11 -1.90; O -0.04 2.64 -0.44; O -1.09 -2.46 0.13; O -1.96 0.48 -1.89; Zn -2.77 0.36 -0.16; In -1.33 2.47 1.48; In 1.88 -2.87 0.26", "imaginary_wavenumber_cm⁻¹": 168}, "end": {"hydrogen_is": "H₂", "hydrogen": [{"nearest_O_Å": 1.985, "its_metals": "In at 2.36 Å (4 O), In at 2.36 Å (5 O)", "other_H_Å": 0.755, "Bader_charge_e": -0.02}, {"nearest_O_Å": 1.912, "its_metals": "In at 2.24 Å (4 O)", "other_H_Å": 0.755, "Bader_charge_e": -0.01}]}, "end_over_the_start_eV": {"r²SCAN": 0.78, "HSE06": 0.72, "DD-PBE0": 0.72, "HISS": 0.69, "HSE06, relaxed": 0.71}, "barrier_eV": {"r²SCAN": 0.97, "HSE06": 0.87, "DD-PBE0": 0.87, "HISS": 0.79, "HSE06, relaxed": 0.87}, "barrier's_range_across_methods": {"eV": 0.18, "percent_of_their_mean": 21}, "zero-point_change_eV": 0.07, "rates": {"100 °C": {"prefactor_THz": 0.41, "log10_of_the_rate_per_second": {"r²SCAN": -1.4, "HSE06": -0.1, "DD-PBE0": -0.1, "HISS": 1.0, "HSE06, relaxed": -0.2}, "range_in_decades": 2.4, "H's_rate_over_D's": 1.0}, "250 °C": {"prefactor_THz": 0.62, "log10_of_the_rate_per_second": {"r²SCAN": 2.5, "HSE06": 3.4, "DD-PBE0": 3.4, "HISS": 4.2, "HSE06, relaxed": 3.4}, "range_in_decades": 1.7, "H's_rate_over_D's": 1.2}, "400 °C": {"prefactor_THz": 0.74, "log10_of_the_rate_per_second": {"r²SCAN": 4.6, "HSE06": 5.4, "DD-PBE0": 5.4, "HISS": 6.0, "HSE06, relaxed": 5.4}, "range_in_decades": 1.4, "H's_rate_over_D's": 1.2}}}]}], "note_on_the_runs": "A run of rough relaxations has up to four, with the time of all and the steps of the longest.", "run_times": ["rough r²SCAN relaxations of a search, in our DFT code, 9 runs (179 atoms): 98 to 620 s each on 8 vCPUs (AMD EPYC).", "rough r²SCAN bands, with their saddles and descents, in our DFT code, 34 runs (179 atoms): 221 to 3,211 s each on 8 vCPUs (AMD EPYC).", "r²SCAN saddle search and single point, in our DFT code, 3 runs (179 atoms): 245 to 346 s each on 8 vCPUs (AMD EPYC).", "single points in HSE06, DD-PBE0, HISS, with the search for lower states, in our DFT code, 6 runs (179 atoms): 39 to 47 s each on one H200.", "HSE06 saddle search and single point, in our DFT code, 3 runs (179 atoms): 29 to 31 s each on one H200.", "r²SCAN relaxation and single point, in our DFT code, 3 runs (179 atoms): 184 to 278 s each on 8 vCPUs (AMD EPYC).", "HSE06 relaxation and single point, in our DFT code, 3 runs (179 atoms): 22 to 24 s each on one H200.", "the whole cell's rough r²SCAN force constants, by finite differences, in our DFT code, 4 runs (179 atoms): 205 to 220 s each on one H200."]}